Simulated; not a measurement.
{"subject": "A substitution in water: the Ge–O bond of GeH(SiH₃)₂–OH, attacked in water by H₃O⁺ (hydrolysis), with 3 further water molecules", "context": "The cluster is a free molecule that stands for one site of SiGe, with no lattice to hold it. The etchant is met in acid baths. Clusters and etchants are crossed systematically, so this needn't be a workable etch, and one step's rate isn't a film's etch rate.", "cluster_smiles": "[SiH3][GeH:1]([SiH3])[OH:2]", "etchant_smiles": "[OH3+:3]", "numbered_atoms": "1 is the centre, 2 leaves it, and 3 or an atom like it attacks. Protons on N, O, S and halogens are free to move, so the names are of the starting forms.", "total_charge": 1, "method": {"search": "A learned potential (OrbMol-v2), with a correction for the solvent that we fitted to DFT, searched at random for the complexes, intermediates and saddles, with protons passing directly or by way of the other molecules. It kept only paths on which the named etchant breaks the named bond, though a water may bind the centre too, and which leave the cluster's other bonds whole. So an attack by another of the molecules, on another bond or on a capping group may be faster. Most of that search ran on a quicker network that we taught to copy the potential, which then refined the lowest. All structures are closed shells, so no path by way of radicals, or of the solid's own electrons and holes, was searched.", "structures_and_vibrations": "B3LYP-D4 in PySCF, in a C-PCM continuum of water with SMD's radii (but at least 2 Å for metals), then converged the lowest candidates, followed each saddle downhill to both its ends by relaxations in short steps, and gave the vibrations, by differences of its forces. Its basis is def2-SVP on H to F, and def2-TZVP on heavier atoms without the main groups' f functions, with diffuse functions on N, chalcogens and halogens. Every structure, vibration and energy here is from DFT or beyond. ", "energies": "Final energies are single points by PySCF, in the def2-TZVPD basis with density fitting, in SMD's continuum of water at 25 °C, with SMD18's radii for Br and I and at least 2 Å for each metal. Elements past Kr have def2's scalar-relativistic core potentials, and there is no other relativity, no spin–orbit coupling and no counterpoise correction. The second continuum is C-PCM, with 1.2 times the van der Waals radii (1.32 Å for H, and at least 2.4 Å for metals) and no surface tensions. The values in a vacuum are on the same structures. There most ions with two or more negative charges don't bind their last electrons, which only the basis holds in.", "charges_and_bond_orders": "Charges, Wiberg's bond orders (both in intrinsic atomic orbitals) and frontier levels are ωB97M-V's in SMD. Atoms are numbered by their lines in that point's own structure, and angles are in degrees.", "free_energies": "A free energy adds to each method's energy the zero-point and thermal terms of a rigid rotor and harmonic oscillator, with Grimme's free-rotor entropy for soft modes, at 1 mol/L. Each state is the lowest arrangement that was found for it, with no symmetry number or entropy of conformers, so values are for one bond. Changes of conformer and of hydrogen bonds, the moves of protons away from an intermediate's centre or within the reactants' and products' complexes, and a metal's uptake of water are all taken to be fast.", "barriers_and_rates": "The barrier is the largest rise in free energy along the path, from the separate reactants, their complex, or any intermediate that is reached before that rise's top. B3LYP-D4, with estimated thermal terms, judges which minima off the path are so reached. But where such a minimum seemed deep enough to raise the barrier, and its way in lay within about 30 kJ/mol of that top, ωB97M-V at 25 °C settles it for all methods. Every method's barrier is along the path that is lowest by ωB97M-V, which needn't be its own lowest. Rates are Eyring's, with no tunnelling or recrossing. The continuum is that of pure water at 25 °C at every temperature, which is a rough stand-in for a hot or concentrated bath, and its own entropy is counted in the energy. Bringing molecules together costs a gas's entropy here, so a barrier from the separate reactants probably grows too fast with temperature, by roughly 15 kJ/mol in 100 K, and these rates give no reliable activation energy."}, "known_errors": "These calculations missed their check against measurements, in every method. On 31 measured rates of molecules in water, ωB97M-V's barriers are 13 kJ/mol (17%) off on average, which is over a hundredfold in rate. It orders 49 of 53 clearly different pairs of molecules' rates rightly, but its differences are about as far off as the measured ones are large. Against 19 etch rates of Si, Ge and their compounds, each taken as one site's barrier, it's 27 kJ/mol (30%) off, and orders only 16 of 21 clear pairs rightly, so it doesn't predict selectivities. Its 22 activation energies are 30 kJ/mol (51%) too low on average. No molecule tested an oxidation, fluoride's attack on Si, or any bond of Si or Ge but Si–O, and nothing tested HfO₂, ZrO₂, a low-k film or any III–V compound but AlN. Water's own path also runs in such a bath, so a barrier above water's doesn't mean that this etchant slows the step. In our own tests, three new searches in place of the one, with an earlier and less thorough way of following them up, moved 102 barriers by 4 kJ/mol (6%) on average, 13 of them by over 10, and by at most 26. Converging and vibrating the structures again in a triple-zeta basis on every atom moved 21 smaller cases' barriers by 1.2 kJ/mol (1.4%) on average, and by at most 4. The forces leave out the grid's response. Adding it, on a finer grid, moved 34 structures' free energies by 0.3 kJ/mol on average (0.4% of a typical barrier), and by at most 3.", "separate_reactants": {"about": "The zero of every level is the cluster alone at 1 mol/L, and the etchant together with its waters at 1 mol/L, each in the continuum.", "cluster": {"centre": "Ge2", "centre's_charge": 0.5, "centre's_neighbours": [{"atoms": "Ge2–O1", "group": "OH, which leaves", "length_ang": 1.845, "bond_order": 0.73, "charge": -0.89, "hydrogen_bonds_accepted": 0}, {"atoms": "Ge2–Si3", "group": "SiH₃", "length_ang": 2.402, "bond_order": 0.96, "charge": 0.42, "angle_from_the_leaving_atom": 108}, {"atoms": "Ge2–Si4", "group": "SiH₃", "length_ang": 2.402, "bond_order": 0.96, "charge": 0.42, "angle_from_the_leaving_atom": 108}, {"atoms": "Ge2–H6", "group": "H", "length_ang": 1.542, "bond_order": 0.95, "charge": -0.08, "angle_from_the_leaving_atom": 101}], "highest_filled_eV": -9.269, "lowest_empty_eV": 0.856}, "etchant_with_its_waters": {"molecules": "H₃O⁺ + 3 H₂O", "highest_filled_eV": -12.24, "imaginary_modes_counted_as_real_per_cm": ["30i"]}}, "mechanism": "associative: the centre takes a new group, and the bond breaks afterwards", "lowest_path_found": [{"point": "the reactants' complex", "molecules": "GeSi₂H₉O⁺ + 4 H₂O", "free_energy_at_25_C_kJ_per_mol": {"ωB97M-V": 20.4, "PBE0-D3(BJ)": 16.7, "r²SCAN-D4": 20.0, "LC-ωPBE-D3(BJ)": 21.5, "ωB97M-V in C-PCM": 18.4}, "energy_without_thermal_terms_by_ωB97M-V_kJ_per_mol": -42.9, "centre": "Ge2", "centre's_charge": 0.46, "centre's_neighbours": [{"atoms": "Ge2–O4", "group": "OH₂, which leaves", "length_ang": 1.917, "bond_order": 0.6, "charge": -0.69, "hydrogen_bonds_accepted": 0}, {"atoms": "Ge2–Si1", "group": "SiH₃", "length_ang": 2.398, "bond_order": 0.98, "charge": 0.46, "angle_from_the_leaving_atom": 103}, {"atoms": "Ge2–Si3", "group": "SiH₃", "length_ang": 2.401, "bond_order": 0.97, "charge": 0.45, "angle_from_the_leaving_atom": 106}, {"atoms": "Ge2–H12", "group": "H", "length_ang": 1.538, "bond_order": 0.96, "charge": -0.05, "angle_from_the_leaving_atom": 99}]}, {"point": "saddle 1", "what": "Between the two ends of its descents, Ge2–O8 forms and H18 moves from O5 to O4.", "unstable_mode_per_cm": "536i", "that_mode_mostly_changes": ["O5–H18", "O4–H18"], "free_energy_at_25_C_kJ_per_mol": {"ωB97M-V": 20.5, "PBE0-D3(BJ)": 22.2, "r²SCAN-D4": 22.6, "LC-ωPBE-D3(BJ)": 19.8, "ωB97M-V in C-PCM": 20.2}, "energy_without_thermal_terms_by_ωB97M-V_kJ_per_mol": -29.2, "note": "By ωB97M-V, with the thermal terms, it lies under a neighbouring minimum, and so is no barrier from that side.", "centre": "Ge2", "centre's_charge": 0.45, "centre's_neighbours": [{"atoms": "Ge2–O4", "group": "OH₂, which leaves", "length_ang": 1.944, "bond_order": 0.55, "charge": -0.74, "hydrogen_bonds_accepted": 0}, {"atoms": "Ge2–Si1", "group": "SiH₃", "length_ang": 2.394, "bond_order": 0.98, "charge": 0.45, "angle_from_the_leaving_atom": 100}, {"atoms": "Ge2–Si3", "group": "SiH₃", "length_ang": 2.395, "bond_order": 0.97, "charge": 0.44, "angle_from_the_leaving_atom": 104}, {"atoms": "Ge2–O8", "group": "OH₂", "length_ang": 2.674, "bond_order": 0.11, "charge": -0.75, "hydrogen_bonds_accepted": 0, "angle_from_the_leaving_atom": 178}, {"atoms": "Ge2–H12", "group": "H", "length_ang": 1.537, "bond_order": 0.96, "charge": -0.06, "angle_from_the_leaving_atom": 98}], "other_changing_bonds": [{"atoms": "O4–H18", "length_ang": 1.196, "bond_order": 0.43}, {"atoms": "O5–H18", "length_ang": 1.217, "bond_order": 0.41}], "other_imaginary_modes_counted_as_real_per_cm": ["12i"]}, {"point": "intermediate 1", "what": "an adduct", "molecules": "GeSi₂H₁₁O₂⁺ + 3 H₂O", "free_energy_at_25_C_kJ_per_mol": {"ωB97M-V": 21.5, "PBE0-D3(BJ)": 27.4, "r²SCAN-D4": 28.3, "LC-ωPBE-D3(BJ)": 26.6, "ωB97M-V in C-PCM": 16.6}, "energy_without_thermal_terms_by_ωB97M-V_kJ_per_mol": -42.2, "centre": "Ge2", "centre's_charge": 0.44, "centre's_neighbours": [{"atoms": "Ge2–O4", "group": "OH₂, which leaves", "length_ang": 2.525, "bond_order": 0.15, "charge": -0.74, "hydrogen_bonds_accepted": 0}, {"atoms": "Ge2–Si1", "group": "SiH₃", "length_ang": 2.395, "bond_order": 0.97, "charge": 0.46, "angle_from_the_leaving_atom": 81}, {"atoms": "Ge2–Si3", "group": "SiH₃", "length_ang": 2.393, "bond_order": 0.98, "charge": 0.46, "angle_from_the_leaving_atom": 84}, {"atoms": "Ge2–O8", "group": "OH₂", "length_ang": 2.004, "bond_order": 0.48, "charge": -0.69, "hydrogen_bonds_accepted": 0, "angle_from_the_leaving_atom": 175}, {"atoms": "Ge2–H12", "group": "H", "length_ang": 1.533, "bond_order": 0.96, "charge": -0.05, "angle_from_the_leaving_atom": 80}]}, {"point": "saddle 2", "what": "Between the two ends of its descents, Ge2–O4 breaks and H17 moves from O5 to O6.", "unstable_mode_per_cm": "555i", "that_mode_mostly_changes": ["O5–H17", "O6–H17"], "free_energy_at_25_C_kJ_per_mol": {"ωB97M-V": 23.1, "PBE0-D3(BJ)": 26.3, "r²SCAN-D4": 25.2, "LC-ωPBE-D3(BJ)": 23.7, "ωB97M-V in C-PCM": 19.1}, "energy_without_thermal_terms_by_ωB97M-V_kJ_per_mol": -28.7, "centre": "Ge2", "centre's_charge": 0.45, "centre's_neighbours": [{"atoms": "Ge2–O4", "group": "OH₂, which leaves", "length_ang": 2.677, "bond_order": 0.11, "charge": -0.75, "hydrogen_bonds_accepted": 0}, {"atoms": "Ge2–Si1", "group": "SiH₃", "length_ang": 2.394, "bond_order": 0.97, "charge": 0.44, "angle_from_the_leaving_atom": 79}, {"atoms": "Ge2–Si3", "group": "SiH₃", "length_ang": 2.392, "bond_order": 0.98, "charge": 0.45, "angle_from_the_leaving_atom": 81}, {"atoms": "Ge2–O5", "group": "OH", "length_ang": 1.943, "bond_order": 0.56, "charge": -0.75, "hydrogen_bonds_accepted": 1, "angle_from_the_leaving_atom": 176}, {"atoms": "Ge2–H12", "group": "H", "length_ang": 1.537, "bond_order": 0.95, "charge": -0.06, "angle_from_the_leaving_atom": 78}], "other_changing_bonds": [{"atoms": "O5–H17", "length_ang": 1.214, "bond_order": 0.42}, {"atoms": "O6–H17", "length_ang": 1.2, "bond_order": 0.42}]}, {"point": "the products' complex", "molecules": "GeSi₂H₉O⁺ + 4 H₂O", "free_energy_at_25_C_kJ_per_mol": {"ωB97M-V": 20.6, "PBE0-D3(BJ)": 16.5, "r²SCAN-D4": 20.2, "LC-ωPBE-D3(BJ)": 21.3, "ωB97M-V in C-PCM": 20.3}, "energy_without_thermal_terms_by_ωB97M-V_kJ_per_mol": -44.3, "centre": "Ge2", "centre's_charge": 0.46, "centre's_neighbours": [{"atoms": "Ge2–O4", "group": "OH₂, which leaves", "length_ang": 4.958, "bond_order": 0, "charge": -0.78, "hydrogen_bonds_accepted": 1}, {"atoms": "Ge2–Si1", "group": "SiH₃", "length_ang": 2.398, "bond_order": 0.98, "charge": 0.46}, {"atoms": "Ge2–Si3", "group": "SiH₃", "length_ang": 2.402, "bond_order": 0.97, "charge": 0.45}, {"atoms": "Ge2–O8", "group": "OH₂", "length_ang": 1.918, "bond_order": 0.6, "charge": -0.69, "hydrogen_bonds_accepted": 0}, {"atoms": "Ge2–H12", "group": "H", "length_ang": 1.538, "bond_order": 0.96, "charge": -0.05}]}], "barrier": {"at_25_C_kJ_per_mol": {"ωB97M-V": 23.1, "PBE0-D3(BJ)": 27.4, "r²SCAN-D4": 28.3, "LC-ωPBE-D3(BJ)": 26.6, "ωB97M-V in C-PCM": 20.3}, "range_over_the_methods_kJ_per_mol": 8.0, "that_range_as_percent_of_ωB97M-V's_barrier": 35, "by_ωB97M-V_it_runs": "from the separate reactants to saddle 2", "its_parts_by_ωB97M-V_kJ_per_mol": {"energy_in_a_vacuum": -76.8, "the_continuum": 48.1, "zero_point_energy": -0.5, "thermal_enthalpy": 0.8, "minus_T_times_entropy": 51.4}, "the_same_rise_by_the_structures'_B3LYP-D4_kJ_per_mol": 24.0}, "rates": [{"celsius": 25, "barrier_by_ωB97M-V_kJ_per_mol": 23.1, "log10_of_the_rate_per_second_with_1_mol_per_L_of_etchant": {"ωB97M-V": 8.8, "PBE0-D3(BJ)": 8.0, "r²SCAN-D4": 7.8, "LC-ωPBE-D3(BJ)": 8.1, "ωB97M-V in C-PCM": 9.2}, "log10_of_the_dilute_rate_constant_from_the_separate_reactants_by_ωB97M-V_L_per_mol_s": 8.8}, {"celsius": 80, "barrier_by_ωB97M-V_kJ_per_mol": 32.4, "log10_of_the_rate_per_second_with_1_mol_per_L_of_etchant": {"ωB97M-V": 8.1, "PBE0-D3(BJ)": 7.4, "r²SCAN-D4": 7.3, "LC-ωPBE-D3(BJ)": 7.5, "ωB97M-V in C-PCM": 8.4}}, {"celsius": 160, "barrier_by_ωB97M-V_kJ_per_mol": 45.7, "log10_of_the_rate_per_second_with_1_mol_per_L_of_etchant": {"ωB97M-V": 7.4, "PBE0-D3(BJ)": 6.9, "r²SCAN-D4": 6.8, "LC-ωPBE-D3(BJ)": 7.0, "ωB97M-V in C-PCM": 7.5}}], "starts_in_the_search": 10429, "series": ["Ge–OH, with H or SiH₃ on the centre, in which what changes is the number of SiH₃ groups on the centre", "GeH(SiH₃)₂–OH with each etchant"], "structures_ang": {"the separate cluster": ["O -0.062 -1.923 1.148", "Ge 0.509 -0.267 0.570", "Si -1.205 1.333 1.089", "Si 1.058 -0.444 -1.761", "H -0.868 -2.200 0.685", "H 1.766 -0.060 1.440", "H -2.443 0.994 0.341", "H -0.759 2.695 0.695", "H -1.500 1.316 2.546", "H -0.163 -0.792 -2.533", "H 1.589 0.853 -2.253", "H 2.079 -1.503 -1.968"], "the reactants' complex": ["Si -3.541 0.564 1.006", "Ge -1.953 -0.776 -0.191", "Si -0.329 -2.029 1.056", "O -0.951 0.529 -1.175", "O 0.823 -0.503 -2.658", "O 2.929 -0.740 -1.009", "O 2.413 0.905 1.178", "O 0.184 2.250 0.323", "H -2.827 1.385 2.013", "H -4.491 -0.355 1.680", "H -4.263 1.440 0.051", "H -2.567 -1.560 -1.363", "H 0.380 -1.113 1.981", "H 0.636 -2.663 0.126", "H -1.047 -3.071 1.832", "H -0.487 1.243 -0.592", "H 1.630 -0.596 -2.079", "H 1.088 0.074 -3.391", "H 1.022 1.838 0.650", "H 2.770 -0.191 -0.205", "H 3.001 -1.649 -0.681", "H 2.184 0.391 1.970", "H 3.177 1.445 1.440", "H -0.233 0.129 -1.809", "H 0.453 3.051 -0.154"], "saddle 1": ["Si -0.937 -1.722 -0.521", "Ge -0.314 -0.567 1.480", "Si 1.971 0.058 1.832", "O -1.217 1.131 1.190", "O -0.559 2.280 -0.827", "O -2.493 1.801 -2.608", "O 1.684 1.167 -1.773", "O 0.851 -2.927 1.953", "H -1.607 -2.998 -0.171", "H 0.287 -2.004 -1.312", "H -1.859 -0.885 -1.329", "H -1.067 -1.008 2.745", "H 2.836 -0.687 0.884", "H 2.128 1.516 1.598", "H 2.375 -0.261 3.224", "H -1.170 1.729 1.954", "H 0.280 1.852 -1.159", "H -0.892 1.725 0.203", "H -1.260 2.111 -1.520", "H -2.606 0.840 -2.691", "H -2.293 2.105 -3.508", "H 1.751 0.199 -1.732", "H 2.501 1.490 -1.360", "H 1.416 -3.338 1.279", "H 0.193 -3.606 2.169"], "intermediate 1": ["Si 0.550 1.950 -0.724", "Ge 1.012 -0.394 -0.904", "Si 2.637 -1.448 0.501", "O 3.026 0.486 -2.145", "O -1.133 -0.205 2.343", "O -3.395 0.955 1.109", "O -2.822 -0.354 -1.204", "O -0.641 -1.176 -0.083", "H 1.765 2.640 -0.225", "H -0.568 2.159 0.229", "H 0.180 2.490 -2.055", "H 0.766 -1.036 -2.274", "H 3.413 -2.429 -0.298", "H 1.954 -2.140 1.622", "H 3.549 -0.408 1.036", "H 3.458 -0.189 -2.693", "H 3.748 0.911 -1.654", "H -0.463 0.436 2.630", "H -1.225 -0.829 3.082", "H -4.212 0.727 1.579", "H -2.670 0.576 1.653", "H -3.472 -1.048 -1.396", "H -3.171 0.127 -0.409", "H -1.494 -0.924 -0.581", "H -0.792 -0.876 0.862"], "saddle 2": ["Si -2.107 1.176 1.262", "Ge -1.381 -0.822 0.162", "Si 0.788 -1.701 0.661", "O -1.854 -1.730 2.635", "O -1.114 -0.271 -1.682", "O 0.658 1.337 -1.982", "O 1.225 1.862 0.562", "O 2.675 -0.069 -3.014", "H -1.885 2.344 0.374", "H -1.349 1.357 2.523", "H -3.555 1.077 1.576", "H -2.477 -1.871 -0.082", "H 1.733 -1.389 -0.440", "H 1.281 -1.098 1.922", "H 0.699 -3.174 0.825", "H -1.252 -1.497 3.360", "H -0.240 0.551 -1.865", "H -1.902 -2.699 2.659", "H -1.931 0.027 -2.116", "H 0.917 1.587 -1.048", "H 1.440 0.847 -2.370", "H 1.068 2.784 0.821", "H 2.151 1.692 0.796", "H 2.920 -0.749 -2.365", "H 3.493 0.428 -3.173"], "the products' complex": ["Si -3.534 0.697 -0.572", "Ge -1.261 1.226 -1.127", "Si 0.073 -0.436 -2.235", "O 3.157 -0.418 0.409", "O -0.696 -0.583 2.110", "O 2.008 2.010 0.506", "O 1.218 -2.283 1.140", "O -0.462 1.465 0.600", "H -3.555 -0.562 0.212", "H -4.119 1.803 0.223", "H -4.285 0.520 -1.839", "H -1.071 2.642 -1.696", "H -0.046 -1.721 -1.506", "H 1.488 0.003 -2.267", "H -0.445 -0.591 -3.617", "H 3.432 -0.627 -0.497", "H -1.571 -0.985 1.996", "H -0.049 -1.256 1.782", "H -0.560 0.646 1.219", "H 2.328 2.452 1.308", "H 2.469 1.125 0.481", "H 1.544 -2.945 1.771", "H 0.901 -2.795 0.378", "H 0.546 1.720 0.581", "H 2.489 -1.106 0.637"]}, "run_times": ["search by a learned potential (OrbMol-v2) plus a model of solvation (25 atoms): 488 s on 32 vCPUs (AMD EPYC).", "convergence of saddles, with the descents to their ends, by B3LYP-D4 in C-PCM water, in PySCF, 2 runs (25 atoms): 598 to 626 s each on 8 vCPUs (AMD EPYC, Intel Xeon).", "relaxation of the lowest candidates by B3LYP-D4 in C-PCM water, in PySCF, 3 runs (25 atoms): 302 to 430 s each on 8 vCPUs (AMD EPYC, Intel Xeon).", "vibrations by B3LYP-D4 in C-PCM water, in PySCF, 5 runs (25 atoms): 647 to 970 s each on 16 vCPUs (AMD EPYC, Intel Xeon).", "search by a learned potential (OrbMol-v2) plus a model of solvation, 2 runs (12 to 13 atoms): 15 to 310 s each on 16 vCPUs (AMD EPYC).", "relaxation of the lowest candidates by B3LYP-D4 in C-PCM water, in PySCF, 3 runs (3 to 13 atoms): 17 to 107 s each on 4 vCPUs (AMD EPYC).", "vibrations by B3LYP-D4 in C-PCM water, in PySCF, 3 runs (3 to 13 atoms): 7 to 249 s each on 4 vCPUs (AMD EPYC, Intel Xeon).", "search by a learned potential (OrbMol-v2) plus a model of solvation (3 atoms): 10 s on 4 vCPUs (AMD EPYC).", "def2-TZVPD single points in PySCF, in four functionals in SMD water, and in ωB97M-V also in C-PCM and a vacuum, 8 runs (3 to 25 atoms): 18 to 789 s each on 4 vCPUs (AMD EPYC)."]}